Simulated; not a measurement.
{"material": "Fm-3m SnF₃(111) on Fm-3m Mg₂Si(111)", "family": "junctions of semiconductors and insulators", "design": {"substrate": "Mg2Si", "film": "SnF3", "fit": 1}, "method": "One abrupt interface between two stoichiometric slabs in vacuum, at 0 K, with the film strained to the substrate. Indices are on the axes of each space group's standard setting. Each crystal was relaxed beforehand in r²SCAN+rVV10 in VASP. The learned potential PET-MAD ranked its faces and endings, and with D3 chose the arrangement, and but for magnetic metals and some other magnets set the film's thinning and inner displacements and each slab's far face, which DFT holds as they are. r²SCAN+rVV10 in our DFT code (PAW, 480 eV, dipole correction) relaxed up to 6 Å on each side of the interface, and the same atoms of each slab alone, for up to three pairs of endings. The values are those of the pair with the highest work of separation less the cost of its two cuts, which is the potential's less what the bare slabs gain in DFT. Band edges are those of the unstrained bulk crystals in HSE06, plus any spin–orbit shift from r²SCAN in VASP, lined up by the atoms' potentials in each slab's middle, and followed to the interface along any field there.", "check_against_measurements": {"summary": "The valence offsets were compared with published measurements on 103 pairs, whatever face was measured, and the conduction offsets on 40, many of them derived from measured gaps. They were 0.91 and 0.93 eV off (root mean square). Half of the valence offsets were within 0.38 eV, but 19 missed by over 1 eV, and the worst by 3.9 eV. Sorted afterwards, those with a face that is said to be made neutral by a partly filled plane, or with a warning of a field, did no better than predicting no change, and those with a gap of over 6 eV were about 1.2 eV off. The work and the dipole are unchecked. About a fifth of the library was added after this comparison: most of its magnets, ordered alloys and semimetals, every crystal of over 24 atoms, and those with Pr, Nd or a noble gas.", "properties": {"valence offset": {"bar": "missed, with a mean error in a change of 0.92 eV, against a bar of 0.35 and 1.76 for predicting no change", "least_change_taken_as_resolved": "0.95 eV"}, "conduction offset": {"bar": "missed, with a mean error in a change of 0.70 eV, against a bar of 0.35 and 1.42 for predicting no change", "least_change_taken_as_resolved": "0.95 eV"}}}, "known_limit": "Our DFT code often warns that a k-mesh, which is shifted off Γ, lacks the crystal's symmetry. For 107 bulk crystals with that warning, the HSE06 gaps were within 0.1 eV of VASP's. Its effect on the slabs is untested.", "warnings": ["Nothing tests how far the two crystals would react in time, or whether this interface could be grown. Other faces, endings or oxygen contents can give very different values."], "caution": "Some of these results are doubtful; see the notes after them.", "substrate": {"formula": "Mg2Si", "space_group": "Fm-3m", "lattice_lengths_A": [6.322, 6.322, 6.322], "face": "(111)", "cells_in_the_ending": 1, "outer_planes_before_relaxing": "Mg, Si at 0.9 Å, Mg at 1.8 Å", "on_the_relaxed_bare_face": "each element's outermost atom lies at a depth of 0.0 Å for Mg and 0.7 Å for Si", "hse06_gap_eV": 0.54, "r2scan_rvv10_gap_without_spin_orbit_coupling_eV": 0.4, "spin_orbit_coupling_included": false, "bare_ionisation_energy_eV": 3.43, "bare_electron_affinity_eV": 2.9}, "film": {"formula": "SnF3", "space_group": "Fm-3m", "lattice_lengths_A": [8.683, 8.683, 8.683], "face": "(111)", "cells_in_the_ending": 2, "outer_planes_before_relaxing": "Sn, F₆ at 1.4 Å, Sn₂ at 2.5 Å", "on_the_relaxed_bare_face": "each element's outermost atom lies at a depth of 0.0 Å for F and 0.5 Å for Sn", "note": "The lattice lengths are the unstrained crystal's, and the bare levels the strained film's.", "hse06_gap_eV": 3.97, "r2scan_rvv10_gap_without_spin_orbit_coupling_eV": 3.2, "spin_orbit_coupling_included": true, "bare_ionisation_energy_eV": 7.95, "bare_electron_affinity_eV": 3.98}, "fit": "4 cells of SnF₃(111) on 7 of Mg₂Si(111), with [1-10] along [2-31], in 121.1 Å² and 275 atoms; the film is strained by −3.7% and −3.7% in the plane and +4.8% along its normal", "values": {"valence_offset_eV": -3.43, "conduction_offset_eV": 0.0, "work_of_separation_J_per_m2": 1.16, "shortest_distance_across_A": 1.93, "interface_dipole_eV": 1.08, "alignment": "between types I and II, as the two conduction edges are nearly level"}, "standard_errors": {}, "definitions": {"valence_offset_eV": "The film's valence edge less the substrate's.", "conduction_offset_eV": "The film's conduction edge less the substrate's.", "work_of_separation_J_per_m2": "The energy to part the interface into two relaxed slabs, with the film still strained.", "shortest_distance_across_A": "The shortest distance between an atom of the substrate and one of the film.", "interface_dipole_eV": "How far joining raises the film's levels against the substrate's, from where a common vacuum level puts them."}, "search": ["the learned potential PET-MAD, with D3's dispersion, relaxed 32 placings, and has a work of separation of 1.34 J/m² for this one", "Mg₂Si ends, before relaxing and in one cell of its face, in Mg, Si at 0.9 Å, Mg at 1.8 Å", "SnF₃(111) is made neutral by a partly filled outer plane, and ends, before relaxing and in 2 cells of its face, in Sn, F₆ at 1.4 Å, Sn₂ at 2.5 Å"], "other_endings": [], "bonding": "shortest distance across 1.93 Å (F–Mg, the film's atom first); contacts within 1.17 times their covalent radii and 0.7 Å of both atoms' shortest: F–Mg 9.9 per nm² at 1.93–2.08 Å, Sn–Mg 1.7 per nm² at 2.77–2.80 Å, Sn–Si 2.5 per nm² at 2.87–2.92 Å", "structure": {"cell_A": [[-2.235, 11.614, 0.0], [-8.94, -7.743, 0.0], [0.0, 0.0, 57.6]], "symbols": "Mg Si Mg Mg Si Mg Mg Si Mg Mg Si Mg Mg Si Mg Mg Si Mg Mg Si Mg Mg Si Mg Mg Si Mg Mg Si Mg Mg Si Mg Mg Si Mg Mg Si Mg Mg Si Mg Mg Si Mg Mg Si Mg Mg Si Mg Mg Si Mg Mg Si Mg Mg Si Mg Mg Si Mg Mg Si Mg Mg Si Mg Mg Si Mg Mg Si Mg Mg Si Mg Mg Si Mg Mg Si Mg Mg Si Mg Mg Si Mg Mg Si Mg Mg Si Mg Mg Si Mg Mg Si Mg Mg Si Mg Mg Si Mg Mg Si Mg Mg Si Mg Mg Si Mg Mg Si Mg Mg Si Mg Mg Si Mg Mg Si Mg Mg Si Mg Mg Si Mg Mg Si Mg Mg Si Mg Mg Si Mg Mg Si Mg Sn F F F F F F Sn Sn F F F F F F Sn Sn F F F F F F Sn Sn F F F F F F Sn Sn F F F F F F Sn Sn F F F F F F Sn Sn F F F F F F Sn Sn F F F F F F Sn Sn F F F F F F Sn Sn F F F F F F Sn Sn F F F F F F Sn Sn F F F F F F Sn Sn F F F F F F Sn Sn F F F F F F Sn Sn F F F F F F Sn Sn F F F F F F Sn", "substrate_atoms": 147, "positions_from_the_learned_potential_A": [[-6.71, -1.29, 7.05], [-6.71, -3.87, 7.73], [-4.47, -2.58, 8.72], [-6.7, -3.87, 10.5], [-4.47, -2.58, 11.43], [-6.71, -1.29, 12.33], [-4.47, -2.58, 14.15], [-6.71, -1.29, 15.07], [-6.71, -3.87, 15.98], [-6.71, -1.29, 17.8], [-6.71, -3.87, 18.72], [-4.47, -2.58, 19.63], [-6.71, -3.87, 21.45], [-4.47, -2.58, 22.37], [-6.71, -1.29, 23.28], [-4.47, -2.58, 25.1], [-6.71, -1.27, 26.04], [-6.71, -3.84, 26.97], [-6.66, -1.15, 28.91], [-6.7, -3.85, 29.59], [-4.71, -2.54, 30.76], [-8.94, 2.58, 7.05], [-8.94, 0.0, 7.73], [-6.7, 1.29, 8.72], [-8.94, 0.0, 10.5], [-6.7, 1.29, 11.43], [-8.94, 2.58, 12.33], [-6.71, 1.29, 14.15], [-8.94, 2.58, 15.07], [-8.94, 0.0, 15.98], [-8.94, 2.58, 17.8], [-8.94, 0.0, 18.72], [-6.71, 1.29, 19.63], [-8.94, 0.0, 21.45], [-6.71, 1.29, 22.37], [-8.94, 2.58, 23.28], [-6.71, 1.29, 25.1], [-8.93, 2.57, 26.01], [-8.96, -0.02, 26.94], [-8.91, 2.54, 28.74], [-9.11, -0.09, 29.68], [-6.98, 2.4, 31.96], [-4.47, 2.58, 7.05], [-4.47, 0.0, 7.73], [-2.23, 1.29, 8.72], [-4.47, 0.0, 10.5], [-2.23, 1.29, 11.43], [-4.47, 2.58, 12.33], [-2.24, 1.29, 14.15], [-4.47, 2.58, 15.07], [-4.47, 0.0, 15.98], [-4.47, 2.58, 17.8], [-4.47, 0.0, 18.72], [-2.24, 1.29, 19.63], [-4.47, 0.0, 21.45], [-2.24, 1.29, 22.37], [-4.47, 2.58, 23.28], [-2.24, 1.29, 25.1], [-4.49, 2.58, 26.04], [-4.43, 0.01, 26.95], [-4.56, 2.54, 28.94], [-4.21, -0.06, 29.63], [-2.46, 1.87, 31.29], [-6.71, 6.45, 7.05], [-6.71, 3.87, 7.73], [-4.47, 5.16, 8.72], [-6.7, 3.87, 10.5], [-4.47, 5.16, 11.43], [-6.71, 6.45, 12.33], [-4.47, 5.16, 14.15], [-6.71, 6.45, 15.07], [-6.71, 3.87, 15.98], [-6.71, 6.45, 17.8], [-6.71, 3.87, 18.72], [-4.47, 5.16, 19.63], [-6.71, 3.87, 21.45], [-4.47, 5.16, 22.37], [-6.71, 6.45, 23.28], [-4.47, 5.16, 25.1], [-6.71, 6.44, 26.03], [-6.7, 3.87, 27.01], [-6.75, 6.46, 28.85], [-6.84, 3.88, 29.76], [-4.86, 5.12, 30.96], [-8.94, -5.16, 7.05], [-8.94, -7.74, 7.73], [-8.94, 5.16, 8.72], [-11.17, 3.87, 10.5], [-8.94, 5.16, 11.43], [-8.94, -5.16, 12.33], [-8.94, 5.16, 14.15], [-8.94, -5.16, 15.07], [0.0, 0.0, 15.98], [-8.94, -5.16, 17.8], [0.0, 0.0, 18.72], [-8.94, 5.16, 19.63], [0.0, 0.0, 21.45], [-8.94, 5.16, 22.37], [-8.94, -5.16, 23.28], [-8.94, 5.16, 25.1], [-8.96, -5.15, 26.04], [-11.12, 3.89, 26.92], [-9.02, -5.13, 28.83], [-0.02, -0.0, 29.71], [-9.07, 5.39, 30.86], [-2.23, 6.45, 7.05], [-2.23, 3.87, 7.73], [-8.94, -2.58, 8.72], [-2.23, 3.87, 10.5], [-8.94, -2.58, 11.43], [-2.24, 6.45, 12.33], [-8.94, -2.58, 14.15], [-2.24, 6.45, 15.07], [-2.24, 3.87, 15.98], [-2.24, 6.45, 17.8], [-2.24, 3.87, 18.72], [-8.94, -2.58, 19.63], [-2.24, 3.87, 21.45], [-8.94, -2.58, 22.37], [-2.24, 6.45, 23.28], [-8.94, -2.58, 25.1], [-2.25, 6.44, 25.92], [-2.29, 3.85, 26.97], [-2.29, 6.51, 28.48], [-2.33, 4.05, 29.72], [-8.77, -2.66, 30.64], [-2.23, -1.29, 7.05], [-4.47, 7.74, 7.73], [-2.23, 9.03, 8.72], [-4.47, 7.74, 10.5], [-2.23, 9.03, 11.43], [-2.24, -1.29, 12.33], [-2.24, 9.03, 14.15], [-2.24, -1.29, 15.07], [-4.47, 7.74, 15.98], [-2.24, -1.29, 17.8], [-4.47, 7.74, 18.72], [-2.24, 9.03, 19.63], [-4.47, 7.74, 21.45], [-2.24, 9.03, 22.37], [-2.24, -1.29, 23.28], [-2.24, 9.03, 25.1], [-2.21, -1.3, 25.9], [-4.51, 7.74, 26.89], [-2.16, -1.27, 28.44], [-4.44, 7.83, 29.73], [-10.31, 1.78, 31.14], [-3.83, 7.93, 50.53], [-3.34, -2.36, 49.97], [-2.98, 0.59, 49.06], [-3.17, 9.27, 49.01], [-1.69, 7.39, 49.77], [-8.6, -3.61, 50.28], [-5.03, -0.23, 50.55], [-10.08, 1.23, 48.67], [-4.37, -0.98, 48.92], [-5.34, 0.35, 47.78], [-5.72, -2.36, 48.53], [-7.13, -5.1, 48.19], [-10.16, 2.82, 47.5], [-0.65, 2.11, 47.11], [-3.32, -1.51, 47.36], [-5.62, -4.03, 46.69], [-1.1, -0.12, 46.58], [-7.02, -2.78, 45.19], [-7.14, -0.05, 45.19], [-6.09, 8.16, 45.18], [-2.55, 1.09, 45.19], [-3.79, 9.62, 45.19], [-9.45, -1.52, 45.18], [-4.51, 8.23, 44.0], [-7.87, -1.45, 44.0], [-8.71, -0.12, 42.81], [-8.59, -2.85, 42.81], [-1.81, 2.49, 42.82], [-3.12, -2.05, 42.81], [-4.12, 1.02, 42.81], [-6.29, -1.38, 42.82], [-10.1, 1.13, 41.37], [-4.51, -0.81, 41.37], [-2.55, 10.12, 39.93], [-0.43, 1.24, 39.94], [-8.33, 1.7, 39.93], [-5.9, 0.45, 39.93], [-4.9, -2.63, 39.94], [-2.74, -0.23, 39.93], [-5.63, -4.03, 38.75], [-1.16, -0.16, 38.75], [-2.0, 1.18, 37.56], [-1.88, -1.56, 37.56], [-6.29, 7.65, 37.56], [-6.47, -2.7, 37.56], [-7.47, 0.38, 37.56], [-10.76, 3.78, 37.56], [-4.42, 8.25, 36.22], [-7.86, -1.55, 36.15], [-3.3, -0.73, 34.65], [-5.17, 1.44, 34.88], [-2.14, 8.52, 35.69], [-9.2, -0.46, 33.89], [-7.34, -3.63, 34.84], [-6.1, -1.09, 34.8], [-9.82, 1.34, 34.28], [-4.84, -0.09, 33.67], [-6.31, 0.7, 32.52], [-4.93, -1.74, 32.53], [-7.33, -5.69, 32.71], [-10.42, 3.18, 34.47], [-1.08, 2.15, 32.66], [-3.68, 1.25, 32.7], [-2.09, -1.19, 31.2], [-2.71, 2.12, 50.53], [-4.46, 3.45, 49.97], [-4.1, 6.39, 49.06], [-2.05, 3.47, 49.01], [-0.57, 1.58, 49.77], [-9.72, 2.2, 50.28], [-6.15, 5.57, 50.55], [-8.96, -4.58, 48.67], [-5.49, 4.83, 48.92], [-6.46, 6.16, 47.78], [-6.83, 3.45, 48.53], [-8.25, 0.71, 48.19], [-9.04, -2.99, 47.5], [-1.77, 7.92, 47.11], [-4.44, 4.3, 47.36], [-6.74, 1.78, 46.69], [-2.22, 5.68, 46.58], [-8.14, 3.03, 45.19], [-8.26, 5.75, 45.19], [-4.98, 2.35, 45.18], [-3.67, 6.9, 45.19], [-2.67, 3.82, 45.19], [-10.56, 4.29, 45.18], [-3.4, 2.42, 44.0], [-8.98, 4.36, 44.0], [-7.59, -5.92, 42.81], [-9.7, 2.96, 42.81], [-2.93, 8.3, 42.82], [-4.24, 3.76, 42.81], [-5.23, 6.83, 42.81], [-7.4, 4.43, 42.82], [-8.98, -4.68, 41.37], [-5.63, 5.0, 41.37], [-1.43, 4.32, 39.93], [-1.55, 7.04, 39.94], [-7.21, -4.1, 39.93], [-7.02, 6.25, 39.93], [-6.02, 3.17, 39.94], [-3.86, 5.58, 39.93], [-6.75, 1.78, 38.75], [-2.28, 5.65, 38.75], [-3.12, 6.98, 37.56], [-3.0, 4.25, 37.56], [-5.17, 1.84, 37.56], [-7.59, 3.11, 37.56], [-6.35, -5.43, 37.56], [-9.64, -2.03, 37.56], [-3.47, 2.46, 36.2], [-9.01, 4.4, 36.19], [-5.1, 4.0, 35.65], [-4.16, 6.36, 34.6], [-1.21, 4.02, 34.73], [-8.64, -5.99, 35.25], [-8.24, 1.75, 35.3], [-6.98, 5.99, 35.05], [-8.69, -4.64, 33.82], [-5.57, 5.09, 34.07], [-5.94, 6.13, 32.4], [-6.87, 3.68, 33.44], [-8.85, 2.06, 32.49], [-8.62, -3.16, 32.48], [-2.26, 8.96, 32.82], [-4.38, 4.16, 32.73], [-2.33, 6.53, 31.28]], "relaxed_positions_A": [[-6.71, -1.29, 7.05], [-6.71, -3.87, 7.73], [-4.47, -2.58, 8.72], [-6.7, -3.87, 10.5], [-4.47, -2.58, 11.43], [-6.71, -1.29, 12.33], [-4.47, -2.58, 14.15], [-6.71, -1.29, 15.07], [-6.71, -3.87, 15.98], [-6.71, -1.29, 17.8], [-6.71, -3.87, 18.72], [-4.47, -2.58, 19.63], [-6.71, -3.87, 21.45], [-4.47, -2.58, 22.37], [-6.71, -1.29, 23.28], [-4.47, -2.58, 25.1], [-6.7, -1.26, 26.06], [-6.72, -3.85, 26.95], [-6.66, -1.19, 28.91], [-6.73, -3.88, 29.61], [-4.76, -2.61, 30.79], [-8.94, 2.58, 7.05], [-8.94, 0.0, 7.73], [-6.7, 1.29, 8.72], [-8.94, 0.0, 10.5], [-6.7, 1.29, 11.43], [-8.94, 2.58, 12.33], [-6.71, 1.29, 14.15], [-8.94, 2.58, 15.07], [-8.94, 0.0, 15.98], [-8.94, 2.58, 17.8], [-8.94, 0.0, 18.72], [-6.71, 1.29, 19.63], [-8.94, 0.0, 21.45], [-6.71, 1.29, 22.37], [-8.94, 2.58, 23.28], [-6.71, 1.29, 25.1], [-8.94, 2.58, 26.03], [-8.95, -0.02, 26.94], [-8.93, 2.57, 28.76], [-9.07, -0.06, 29.74], [-6.98, 2.33, 31.86], [-4.47, 2.58, 7.05], [-4.47, 0.0, 7.73], [-2.23, 1.29, 8.72], [-4.47, 0.0, 10.5], [-2.23, 1.29, 11.43], [-4.47, 2.58, 12.33], [-2.24, 1.29, 14.15], [-4.47, 2.58, 15.07], [-4.47, 0.0, 15.98], [-4.47, 2.58, 17.8], [-4.47, 0.0, 18.72], [-2.24, 1.29, 19.63], [-4.47, 0.0, 21.45], [-2.24, 1.29, 22.37], [-4.47, 2.58, 23.28], [-2.24, 1.29, 25.1], [-4.48, 2.58, 26.07], [-4.44, 0.0, 26.97], [-4.55, 2.55, 28.97], [-4.26, -0.07, 29.71], [-2.37, 1.8, 31.25], [-6.71, 6.45, 7.05], [-6.71, 3.87, 7.73], [-4.47, 5.16, 8.72], [-6.7, 3.87, 10.5], [-4.47, 5.16, 11.43], [-6.71, 6.45, 12.33], [-4.47, 5.16, 14.15], [-6.71, 6.45, 15.07], [-6.71, 3.87, 15.98], [-6.71, 6.45, 17.8], [-6.71, 3.87, 18.72], [-4.47, 5.16, 19.63], [-6.71, 3.87, 21.45], [-4.47, 5.16, 22.37], [-6.71, 6.45, 23.28], [-4.47, 5.16, 25.1], [-6.71, 6.44, 26.04], [-6.7, 3.86, 27.0], [-6.76, 6.47, 28.84], [-6.85, 3.9, 29.75], [-4.86, 5.14, 30.96], [-8.94, -5.16, 7.05], [-8.94, -7.74, 7.73], [-8.94, 5.16, 8.72], [-11.17, 3.87, 10.5], [-8.94, 5.16, 11.43], [-8.94, -5.16, 12.33], [-8.94, 5.16, 14.15], [-8.94, -5.16, 15.07], [0.0, 0.0, 15.98], [-8.94, -5.16, 17.8], [0.0, 0.0, 18.72], [-8.94, 5.16, 19.63], [0.0, 0.0, 21.45], [-8.94, 5.16, 22.37], [-8.94, -5.16, 23.28], [-8.94, 5.16, 25.1], [-8.96, -5.15, 26.05], [-11.14, 3.9, 26.94], [-9.04, -5.11, 28.84], [-0.06, 0.05, 29.79], [-9.07, 5.37, 30.87], [-2.23, 6.45, 7.05], [-2.23, 3.87, 7.73], [-8.94, -2.58, 8.72], [-2.23, 3.87, 10.5], [-8.94, -2.58, 11.43], [-2.24, 6.45, 12.33], [-8.94, -2.58, 14.15], [-2.24, 6.45, 15.07], [-2.24, 3.87, 15.98], [-2.24, 6.45, 17.8], [-2.24, 3.87, 18.72], [-8.94, -2.58, 19.63], [-2.24, 3.87, 21.45], [-8.94, -2.58, 22.37], [-2.24, 6.45, 23.28], [-8.94, -2.58, 25.1], [-2.25, 6.45, 25.94], [-2.29, 3.88, 26.98], [-2.28, 6.55, 28.51], [-2.33, 4.06, 29.75], [-8.77, -2.65, 30.64], [-2.23, -1.29, 7.05], [-4.47, 7.74, 7.73], [-2.23, 9.03, 8.72], [-4.47, 7.74, 10.5], [-2.23, 9.03, 11.43], [-2.24, -1.29, 12.33], [-2.24, 9.03, 14.15], [-2.24, -1.29, 15.07], [-4.47, 7.74, 15.98], [-2.24, -1.29, 17.8], [-4.47, 7.74, 18.72], [-2.24, 9.03, 19.63], [-4.47, 7.74, 21.45], [-2.24, 9.03, 22.37], [-2.24, -1.29, 23.28], [-2.24, 9.03, 25.1], [-2.21, -1.29, 25.92], [-4.51, 7.74, 26.9], [-2.16, -1.28, 28.48], [-4.47, 7.82, 29.79], [-10.35, 1.8, 31.14], [-3.77, 7.93, 50.47], [-3.28, -2.36, 49.9], [-2.92, 0.59, 49.0], [-3.11, 9.27, 48.94], [-1.63, 7.39, 49.71], [-8.54, -3.61, 50.21], [-4.97, -0.23, 50.49], [-10.02, 1.23, 48.61], [-4.31, -0.98, 48.85], [-5.29, 0.35, 47.72], [-5.66, -2.36, 48.47], [-7.07, -5.1, 48.13], [-10.1, 2.82, 47.43], [-0.6, 2.11, 47.05], [-3.26, -1.51, 47.3], [-5.57, -4.03, 46.62], [-1.05, -0.12, 46.51], [-6.96, -2.78, 45.12], [-7.08, -0.05, 45.12], [-6.04, 8.16, 45.11], [-2.49, 1.09, 45.12], [-3.73, 9.63, 45.12], [-9.39, -1.52, 45.11], [-4.45, 8.23, 43.93], [-7.81, -1.45, 43.93], [-8.65, -0.12, 42.75], [-8.53, -2.85, 42.74], [-1.76, 2.49, 42.75], [-3.06, -2.05, 42.75], [-4.06, 1.02, 42.74], [-6.23, -1.38, 42.75], [-10.04, 1.13, 41.31], [-4.45, -0.8, 41.31], [-2.49, 10.12, 39.87], [-0.38, 1.24, 39.87], [-8.27, 1.7, 39.86], [-5.84, 0.45, 39.87], [-4.85, -2.63, 39.87], [-2.68, -0.23, 39.86], [-5.57, -4.03, 38.68], [-1.1, -0.16, 38.68], [-1.95, 1.18, 37.5], [-1.82, -1.56, 37.49], [-6.23, 7.65, 37.5], [-6.42, -2.7, 37.5], [-7.41, 0.38, 37.49], [-10.7, 3.78, 37.5], [-4.34, 8.25, 36.11], [-7.76, -1.56, 36.01], [-3.23, -0.75, 34.6], [-5.05, 1.37, 34.88], [-2.11, 8.49, 35.66], [-9.11, -0.46, 33.94], [-7.33, -3.57, 34.82], [-5.95, -1.07, 34.89], [-9.77, 1.34, 34.26], [-4.75, -0.12, 33.58], [-6.32, 0.69, 32.63], [-5.02, -1.86, 32.6], [-7.31, -5.68, 32.76], [-10.4, 3.17, 34.56], [-1.08, 2.12, 32.73], [-3.63, 1.31, 32.7], [-2.14, -1.27, 31.25], [-2.65, 2.12, 50.47], [-4.4, 3.45, 49.9], [-4.04, 6.39, 49.0], [-1.99, 3.47, 48.94], [-0.51, 1.58, 49.71], [-9.66, 2.2, 50.21], [-6.09, 5.57, 50.49], [-8.91, -4.58, 48.61], [-5.43, 4.83, 48.85], [-6.4, 6.16, 47.72], [-6.78, 3.45, 48.47], [-8.19, 0.71, 48.13], [-8.98, -2.99, 47.43], [-1.71, 7.92, 47.05], [-4.38, 4.3, 47.3], [-6.68, 1.78, 46.62], [-2.16, 5.69, 46.51], [-8.08, 3.03, 45.12], [-8.2, 5.75, 45.12], [-4.92, 2.35, 45.11], [-3.61, 6.9, 45.12], [-2.61, 3.82, 45.12], [-10.51, 4.29, 45.11], [-3.34, 2.42, 43.93], [-8.92, 4.36, 43.93], [-7.53, -5.92, 42.75], [-9.65, 2.96, 42.74], [-2.87, 8.3, 42.75], [-4.18, 3.76, 42.75], [-5.18, 6.83, 42.74], [-7.34, 4.43, 42.75], [-8.92, -4.68, 41.31], [-5.57, 5.0, 41.31], [-1.37, 4.32, 39.87], [-1.49, 7.04, 39.87], [-7.15, -4.1, 39.86], [-6.96, 6.25, 39.87], [-5.96, 3.17, 39.87], [-3.8, 5.58, 39.86], [-6.69, 1.78, 38.68], [-2.22, 5.65, 38.68], [-3.06, 6.98, 37.5], [-2.94, 4.25, 37.49], [-5.11, 1.84, 37.5], [-7.53, 3.11, 37.5], [-6.29, -5.43, 37.49], [-9.58, -2.03, 37.5], [-3.45, 2.45, 36.08], [-8.98, 4.4, 36.09], [-5.06, 3.95, 35.61], [-4.26, 6.34, 34.7], [-1.18, 3.98, 34.8], [-8.52, -5.95, 35.28], [-8.23, 1.77, 35.32], [-7.04, 5.89, 35.04], [-8.68, -4.63, 33.82], [-5.6, 5.04, 34.05], [-5.96, 6.11, 32.42], [-6.82, 3.58, 33.42], [-8.85, 2.07, 32.53], [-8.63, -3.15, 32.5], [-2.24, 8.99, 32.87], [-4.34, 4.21, 32.75], [-2.32, 6.53, 31.31]], "largest_force_eV_per_A": 0.068}, "notes_on_the_results": {"warnings": ["SnF₃'s bare levels, and so the dipole, are those of its partly filled plane, and may be far from a real surface's. So may the line-up, where the crystals hardly bond.", "The joined cell has rearranged, moving an atom of Mg in Mg₂Si by 1.7 Å and an atom of F in SnF₃ by 2.5 Å, and another search could end elsewhere.", "The crystals have begun to react or mix, and the values include that. These atoms have lost at least half of their shortest bonds to their own crystal, and are bonded to the other: 1 Mg of Mg₂Si (from Si to F) and 2 Sn of SnF₃ (from F to Mg).", "Alone, the slab of SnF₃ has rearranged, moving an atom of F by 2.5 Å. Its bare levels are that slab's, and the work is measured against it.", "In the joined cell, through much of the slab of SnF₃, some distances between neighbours have changed by about 0.8 Å beyond any strain, so it may no longer have the structure that is named."]}, "run_times": ["structure search with the learned potential PET-MAD and D3 (275 atoms): 1,196 s on 16 vCPUs (AMD EPYC).", "r²SCAN+rVV10 potentials and edges of a bulk crystal in our DFT code, 2 runs (3 to 8 atoms): 5 s each on 16 vCPUs (AMD EPYC).", "HSE06 band edges of a bulk crystal in our DFT code, 2 runs (3 to 8 atoms): 7 s each on 16 vCPUs (AMD EPYC).", "r²SCAN+rVV10 relaxation of a slab in our DFT code, 3 runs (128 to 275 atoms): 130 to 1,892 s each on 16 vCPUs (AMD EPYC, Intel Xeon).", "r²SCAN+rVV10 single point of a slab in our DFT code, 3 runs (128 to 275 atoms): 54 to 484 s each on 16 vCPUs (AMD EPYC, Intel Xeon)."]}